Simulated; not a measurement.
{"material": "F-43m ScPdSb(110) on F-43m SiC(110)", "family": "junctions of semiconductors and insulators", "design": {"substrate": "SiC", "film": "ScPdSb", "fit": 1}, "method": "One abrupt interface between two stoichiometric slabs in vacuum, at 0 K, with the film strained to the substrate. Indices are on the axes of each space group's standard setting. Each crystal was relaxed beforehand in r²SCAN+rVV10 in VASP. The learned potential PET-MAD ranked its faces and endings, and with D3 chose the arrangement, and but for magnetic metals and some other magnets set the film's thinning and inner displacements and each slab's far face, which DFT holds as they are. r²SCAN+rVV10 in our DFT code (PAW, 480 eV, dipole correction) relaxed up to 6 Å on each side of the interface, and the same atoms of each slab alone, for up to three pairs of endings. The values are those of the pair with the highest work of separation less the cost of its two cuts, which is the potential's less what the bare slabs gain in DFT. Band edges are those of the unstrained bulk crystals in HSE06, plus any spin–orbit shift from r²SCAN in VASP, lined up by the atoms' potentials in each slab's middle, and followed to the interface along any field there.", "check_against_measurements": {"summary": "The valence offsets were compared with published measurements on 103 pairs, whatever face was measured, and the conduction offsets on 40, many of them derived from measured gaps. They were 0.91 and 0.93 eV off (root mean square). Half of the valence offsets were within 0.38 eV, but 19 missed by over 1 eV, and the worst by 3.9 eV. Sorted afterwards, those with a face that is said to be made neutral by a partly filled plane, or with a warning of a field, did no better than predicting no change, and those with a gap of over 6 eV were about 1.2 eV off. The work and the dipole are unchecked. About a fifth of the library was added after this comparison: most of its magnets, ordered alloys and semimetals, every crystal of over 24 atoms, and those with Pr, Nd or a noble gas.", "properties": {"valence offset": {"bar": "missed, with a mean error in a change of 0.92 eV, against a bar of 0.35 and 1.76 for predicting no change", "least_change_taken_as_resolved": "0.95 eV"}, "conduction offset": {"bar": "missed, with a mean error in a change of 0.70 eV, against a bar of 0.35 and 1.42 for predicting no change", "least_change_taken_as_resolved": "0.95 eV"}}}, "known_limit": "Our DFT code often warns that a k-mesh, which is shifted off Γ, lacks the crystal's symmetry. For 107 bulk crystals with that warning, the HSE06 gaps were within 0.1 eV of VASP's. Its effect on the slabs is untested.", "warnings": ["Nothing tests how far the two crystals would react in time, or whether this interface could be grown. Other faces, endings or oxygen contents can give very different values."], "substrate": {"formula": "SiC", "space_group": "F-43m", "lattice_lengths_A": [4.35, 4.35, 4.35], "face": "(110)", "cells_in_the_ending": 1, "outer_planes_before_relaxing": "SiC, SiC at 1.5 Å", "on_the_relaxed_bare_face": "each element's outermost atom lies at a depth of 0.0 Å for C and 0.2 Å for Si", "hse06_gap_eV": 2.22, "r2scan_rvv10_gap_without_spin_orbit_coupling_eV": 1.68, "spin_orbit_coupling_included": false, "bare_ionisation_energy_eV": 6.72, "bare_electron_affinity_eV": 4.49}, "film": {"formula": "ScPdSb", "space_group": "F-43m", "lattice_lengths_A": [6.328, 6.328, 6.328], "face": "(110)", "cells_in_the_ending": 1, "outer_planes_before_relaxing": "ScPdSb, ScPdSb at 2.2 Å", "on_the_relaxed_bare_face": "each element's outermost atom lies at a depth of 0.0 Å for Sb, 0.3 Å for Sc and 0.3 Å for Pd", "note": "The lattice lengths are the unstrained crystal's, and the bare levels the strained film's.", "hse06_gap_eV": 0.4, "r2scan_rvv10_gap_without_spin_orbit_coupling_eV": 0.33, "spin_orbit_coupling_included": true, "bare_ionisation_energy_eV": 3.97, "bare_electron_affinity_eV": 3.57}, "fit": "1 cell of ScPdSb(110) on 2 of SiC(110), with [1-10] along [001], in 26.8 Å² and 78 atoms; the film is strained by −2.8% and −2.8% in the plane and +2.3% along its normal", "values": {"valence_offset_eV": 1.65, "conduction_offset_eV": -0.18, "work_of_separation_J_per_m2": 2.33, "shortest_distance_across_A": 2.21, "interface_dipole_eV": -1.1, "alignment": "straddling (type I), with the lower conduction edge in ScPdSb and the higher valence edge in ScPdSb"}, "standard_errors": {}, "definitions": {"valence_offset_eV": "The film's valence edge less the substrate's.", "conduction_offset_eV": "The film's conduction edge less the substrate's.", "work_of_separation_J_per_m2": "The energy to part the interface into two relaxed slabs, with the film still strained.", "shortest_distance_across_A": "The shortest distance between an atom of the substrate and one of the film.", "interface_dipole_eV": "How far joining raises the film's levels against the substrate's, from where a common vacuum level puts them."}, "search": ["the learned potential PET-MAD, with D3's dispersion, relaxed 32 placings, and has a work of separation of 2.38 J/m² for this one", "SiC ends, before relaxing and in one cell of its face, in SiC, SiC at 1.5 Å", "ScPdSb ends, before relaxing and in one cell of its face, in ScPdSb, ScPdSb at 2.2 Å"], "other_endings": [], "bonding": "shortest distance across 2.21 Å (Sc–C, the film's atom first); contacts within 1.17 times their covalent radii and 0.7 Å of both atoms' shortest: Sc–C 3.7 per nm² at 2.21 Å, Sb–C 3.7 per nm² at 2.28 Å, Pd–Si 3.7 per nm² at 2.38 Å, Sc–Si 3.7 per nm² at 2.87 Å", "structure": {"cell_A": [[0.0, 4.35, 0.0], [-6.152, 0.0, 0.0], [0.0, 0.0, 53.76]], "symbols": "Si C Si C Si C Si C Si C Si C Si C Si C Si C Si C Si C Si C Si C Si C Si C Si C Si C Si C Si C Si C Si C Si C Si C Si C Sc Pd Sb Sc Pd Sb Sc Pd Sb Sc Pd Sb Sc Pd Sb Sc Pd Sb Sc Pd Sb Sc Pd Sb Sc Pd Sb Sc Pd Sb", "substrate_atoms": 48, "positions_from_the_learned_potential_A": [[-1.54, 1.95, 7.23], [-3.08, 1.13, 6.99], [-3.08, 0.0, 8.46], [-1.54, 3.29, 8.5], [-1.54, 2.17, 10.07], [-3.08, 1.08, 10.04], [-3.08, 0.0, 11.58], [-1.54, 3.27, 11.59], [-1.54, 2.18, 13.12], [-3.08, 1.09, 13.12], [-3.08, 0.0, 14.66], [-1.54, 3.26, 14.66], [-1.54, 2.18, 16.2], [-3.08, 1.09, 16.2], [-3.08, 0.0, 17.74], [-1.54, 3.26, 17.74], [-1.54, 2.17, 19.26], [-3.08, 1.09, 19.27], [-3.08, 0.0, 20.81], [-1.54, 3.26, 20.79], [-1.54, 2.18, 22.33], [-3.08, 1.1, 22.36], [-3.03, 4.31, 23.86], [-1.52, 3.24, 23.81], [-4.62, 1.95, 7.23], [-0.0, 1.13, 6.99], [-0.0, 0.0, 8.46], [-4.62, 3.29, 8.5], [-4.62, 2.17, 10.07], [-0.0, 1.08, 10.04], [-0.0, 0.0, 11.58], [-4.62, 3.27, 11.59], [-4.61, 2.18, 13.12], [0.0, 1.09, 13.12], [-6.15, 0.0, 14.66], [-4.61, 3.26, 14.66], [-4.61, 2.18, 16.2], [-6.15, 1.09, 16.2], [-6.15, 0.0, 17.74], [-4.61, 3.26, 17.74], [-4.61, 2.17, 19.27], [-6.15, 1.09, 19.27], [-6.15, 4.34, 20.79], [-4.61, 3.26, 20.81], [-4.62, 2.17, 22.35], [-0.0, 1.1, 22.33], [-0.04, 4.33, 23.81], [-4.63, 3.33, 23.83], [-4.49, 0.39, 46.48], [-6.08, 2.57, 46.49], [-1.53, 0.39, 46.77], [-1.37, 2.57, 44.34], [-2.91, 0.39, 44.28], [-4.48, 2.56, 44.31], [-4.44, 0.39, 42.03], [-5.99, 2.56, 42.03], [-1.41, 0.39, 42.02], [-1.36, 2.57, 39.74], [-2.91, 0.39, 39.74], [-4.49, 2.56, 39.74], [-4.44, 0.39, 37.45], [-5.99, 2.56, 37.45], [-1.41, 0.39, 37.45], [-1.36, 2.57, 35.16], [-2.91, 0.39, 35.16], [-4.49, 2.56, 35.16], [-4.44, 0.39, 32.87], [-5.99, 2.56, 32.87], [-1.41, 0.39, 32.87], [-1.35, 2.56, 30.59], [-2.92, 0.39, 30.61], [-4.48, 2.56, 30.6], [-4.47, 0.39, 28.36], [-5.98, 2.57, 28.3], [-1.4, 0.4, 28.36], [-1.38, 2.62, 25.92], [-2.91, 0.48, 26.19], [-4.51, 2.53, 25.93]], "relaxed_positions_A": [[-1.54, 1.95, 7.23], [-3.08, 1.13, 6.99], [-3.08, 0.0, 8.46], [-1.54, 3.29, 8.5], [-1.54, 2.17, 10.07], [-3.08, 1.08, 10.04], [-3.08, 0.0, 11.58], [-1.54, 3.27, 11.59], [-1.54, 2.18, 13.12], [-3.08, 1.09, 13.12], [-3.08, 0.0, 14.66], [-1.54, 3.26, 14.66], [-1.54, 2.18, 16.2], [-3.08, 1.09, 16.2], [-3.08, 0.0, 17.74], [-1.54, 3.26, 17.74], [-1.55, 2.18, 19.27], [-3.09, 1.09, 19.28], [-3.1, 0.0, 20.81], [-1.56, 3.27, 20.8], [-1.56, 2.18, 22.35], [-3.11, 1.11, 22.36], [-3.08, 4.28, 23.8], [-1.54, 3.26, 23.84], [-4.62, 1.95, 7.23], [-0.0, 1.13, 6.99], [-0.0, 0.0, 8.46], [-4.62, 3.29, 8.5], [-4.62, 2.17, 10.07], [-0.0, 1.08, 10.04], [-0.0, 0.0, 11.58], [-4.62, 3.27, 11.59], [-4.61, 2.18, 13.12], [0.0, 1.09, 13.12], [-6.15, 0.0, 14.66], [-4.61, 3.26, 14.66], [-4.61, 2.18, 16.2], [-6.15, 1.09, 16.2], [-6.15, 0.0, 17.74], [-4.61, 3.26, 17.74], [-4.63, 2.18, 19.28], [-6.16, 1.09, 19.28], [-6.18, 4.35, 20.82], [-4.64, 3.27, 20.82], [-4.66, 2.18, 22.37], [-0.02, 1.1, 22.34], [-0.09, 4.44, 23.95], [-4.67, 3.32, 23.89], [-4.13, 0.3, 46.41], [-5.72, 2.47, 46.42], [-1.17, 0.29, 46.7], [-1.01, 2.47, 44.27], [-2.55, 0.29, 44.21], [-4.12, 2.47, 44.24], [-4.08, 0.3, 41.96], [-5.62, 2.47, 41.96], [-1.05, 0.29, 41.95], [-1.0, 2.47, 39.67], [-2.55, 0.29, 39.67], [-4.13, 2.47, 39.67], [-4.08, 0.3, 37.38], [-5.62, 2.47, 37.38], [-1.05, 0.29, 37.38], [-1.0, 2.47, 35.09], [-2.55, 0.29, 35.09], [-4.13, 2.47, 35.09], [-4.08, 0.3, 32.8], [-5.62, 2.47, 32.8], [-1.05, 0.29, 32.8], [-0.99, 2.47, 30.51], [-2.55, 0.29, 30.54], [-4.12, 2.47, 30.52], [-4.08, 0.29, 28.25], [-5.6, 2.47, 28.21], [-1.03, 0.29, 28.27], [-0.93, 2.39, 25.77], [-2.56, 0.35, 26.08], [-4.08, 2.47, 25.92]], "largest_force_eV_per_A": 0.024}, "notes_on_the_results": {"warnings": ["In the slab of ScPdSb, the elements' potentials have shifted from the bulk's by amounts that differ by 0.25 eV, and their mean places its edges."]}, "run_times": ["structure search with the learned potential PET-MAD and D3 (78 atoms): 175 s on 16 vCPUs (AMD EPYC).", "r²SCAN+rVV10 potentials and edges of a bulk crystal in our DFT code, 2 runs (2 to 3 atoms): 6 to 10 s each on 16 vCPUs (Intel Xeon).", "HSE06 band edges of a bulk crystal in our DFT code, 2 runs (2 to 3 atoms): 8 to 9 s each on 16 vCPUs (AMD EPYC, Intel Xeon).", "r²SCAN+rVV10 relaxation of a slab in our DFT code, 3 runs (30 to 78 atoms): 25 to 478 s each on 16 vCPUs (AMD EPYC).", "r²SCAN+rVV10 single point of a slab in our DFT code, 3 runs (30 to 78 atoms): 13 to 110 s each on 16 vCPUs (AMD EPYC)."]}